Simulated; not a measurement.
{"material": "P6₃/mmc MnSb(10-10) on Fd-3m ZnAl₂S₄(110)", "family": "metals on semiconductors and insulators", "design": {"substrate": "ZnAl2S4", "film": "MnSb", "fit": 1}, "method": "One abrupt interface between two stoichiometric slabs in vacuum, at 0 K, with the film strained to the substrate. Indices are on the axes of each space group's standard setting. Each crystal was relaxed beforehand in r²SCAN+rVV10 in VASP. The learned potential PET-MAD ranked its faces and endings, and with D3 chose the arrangement, and but for magnetic metals and some other magnets set the film's thinning and inner displacements and each slab's far face, which DFT holds as they are. r²SCAN+rVV10 in our DFT code (PAW, 480 eV, dipole correction) relaxed up to 6 Å on each side of the interface, and the same atoms of each slab alone, for up to three pairs of endings. The values are those of the pair with the highest work of separation less the cost of its two cuts, which is the potential's less what the bare slabs gain in DFT. Band edges are those of the unstrained bulk crystals in HSE06, plus any spin–orbit shift from r²SCAN in VASP, lined up by the atoms' potentials in each slab's middle, and followed to the interface along any field there.", "check_against_measurements": {"summary": "The barriers were compared with published measurements on 249 pairs, whatever face was measured and with a pair's two barriers related by its measured gap, and were 0.45 eV off for electrons and 0.53 for holes (root mean square), with the largest misses on wide gaps. Their differences between two substrates under one metal beat predicting none, though for electrons only narrowly without the gaps of over 5 eV, but those between two metals on one substrate didn't: they were 0.44 eV off against 0.38, though 70% of those measured at 0.2 eV or more had the right sign. The works were compared with those of 62 pairs, mostly from liquid drops on ceramics or glass and then raised by 28% (the median by which the solid metals' calculated surface energies exceed their liquids' measured surface tensions), and were 0.76 J/m² too high on average, most of all on nitrides, SiC and diamond, and their differences were worse than predicting none (1.04 against 0.54 J/m²). The dipole is unchecked. Where two metals' barriers were calculated to differ by 0.65 eV or more, the measured difference was typically a third of that, so a ranking of metals is the calculation's, and may not hold in real contacts. The 25 electron barriers that were calculated at 0.6 eV or less, with 1.5 eV or more for holes, were 0.5 eV too low on average. About a fifth of the library was added after this comparison: most of its magnets, ordered alloys and semimetals, every crystal of over 24 atoms, and those with Pr, Nd or a noble gas. Eleven electron barriers with those metals, seven of them Cr's, were then 0.77 eV off, or 0.43 without Cr on BN, which was 2.2 eV too low. Three more were stopped unfinished.", "properties": {"electron barrier": {"bar": "missed, with an error in a change of substrate of 0.63 eV, against a bar of 0.40 and 1.31 for predicting no change", "least_change_taken_as_resolved": "0.65 eV"}, "hole barrier": {"bar": "missed, with an error in a change of substrate of 0.80 eV, against a bar of 0.40 and 1.71 for predicting no change", "least_change_taken_as_resolved": "0.8 eV"}}, "failed": {"a barrier's change between two metals on one substrate": "an error of 0.44 eV, against a bar of 0.40 and 0.38 for predicting no change", "work of separation": "an error in a change of 1.04 J/m², against a bar of 0.45 and 0.54 for predicting no change"}}, "known_limit": "Against measurements of liquid metals on crystals with a gap, this method's works of separation did worse than predicting no change. They are those of ideal, clean faces, and can be many times the measured ones, above all on diamond, SiC and nitrides. Our DFT code often warns that a k-mesh, which is shifted off Γ, lacks the crystal's symmetry. For 107 bulk crystals with that warning, the HSE06 gaps were within 0.1 eV of VASP's. Its effect on the slabs is untested.", "warnings": ["r²SCAN often makes a magnetic metal's moments too large, as it may MnSb's.", "Nothing tests how far the two crystals would react in time, or whether this interface could be grown. Other faces, endings or oxygen contents can give very different values."], "caution": "Some of these results are doubtful; see the notes after them.", "substrate": {"formula": "ZnAl2S4", "space_group": "Fd-3m", "lattice_lengths_A": [9.982, 9.982, 9.982], "face": "(110)", "cells_in_the_ending": 1, "outer_planes_before_relaxing": "AlS₂, Zn₂Al₂S₄ at 1.9 Å (the cut goes through a plane of Al₂S₄, and leaves it partly filled, with AlS₂)", "on_the_relaxed_bare_face": "each element's outermost atom lies at a depth of 0.0 Å for S, 0.6 Å for Al and 1.6 Å for Zn", "hse06_gap_eV": 3.41, "r2scan_rvv10_gap_without_spin_orbit_coupling_eV": 2.87, "spin_orbit_coupling_included": true, "bare_ionisation_energy_eV": 6.97, "bare_electron_affinity_eV": 3.56}, "film": {"formula": "MnSb", "space_group": "P6_3/mmc", "lattice_lengths_A": [4.125, 4.125, 5.763], "face": "(10-10)", "cells_in_the_ending": 1, "outer_planes_before_relaxing": "Sb, Mn₂ at 1.2 Å, Sb at 2.4 Å", "on_the_relaxed_bare_face": "each element's outermost atom lies at a depth of 0.0 Å for Sb and 1.2 Å for Mn", "note": "The lattice lengths are the unstrained crystal's, and the bare levels the strained film's.", "bare_work_function_eV": 4.68}, "fit": "3 cells of MnSb(10-10) on 1 of ZnAl₂S₄(110), with [1-21-3] along [1-10], in 70.5 Å² and 132 atoms; the film is strained by +0.0% and −1.2% in the plane and +0.7% along its normal", "values": {"electron_barrier_eV": 0.89, "hole_barrier_eV": 2.53, "work_of_separation_J_per_m2": 0.73, "shortest_distance_across_A": 2.34, "interface_dipole_eV": 0.24}, "standard_errors": {}, "definitions": {"electron_barrier_eV": "The substrate's conduction edge less the Fermi level.", "hole_barrier_eV": "The Fermi level less the substrate's valence edge.", "work_of_separation_J_per_m2": "The energy to part the interface into two relaxed slabs, with the film still strained.", "shortest_distance_across_A": "The shortest distance between an atom of the substrate and one of the film.", "interface_dipole_eV": "How far joining raises the film's levels against the substrate's, from where a common vacuum level puts them."}, "search": ["the learned potential PET-MAD, with D3's dispersion, relaxed 32 placings, and has a work of separation of 1.24 J/m² for this one", "ZnAl₂S₄ ends, before relaxing and in one cell of its face, in AlS₂, Zn₂Al₂S₄ at 1.9 Å (the cut goes through a plane of Al₂S₄, and leaves it partly filled, with AlS₂)", "MnSb ends, before relaxing and in one cell of its face, in Sb, Mn₂ at 1.2 Å, Sb at 2.4 Å", "the potential has no spin, and was given V in place of Mn", "in the search, magnetic MnSb kept its bulk's structure throughout"], "other_endings": [], "bonding": "shortest distance across 2.34 Å (Mn–S, the film's atom first); contacts within 1.17 times their covalent radii and 0.7 Å of both atoms' shortest: Mn–S 5.7 per nm² at 2.34–2.54 Å, Sb–Zn 1.4 per nm² at 2.64 Å, Sb–Al 2.8 per nm² at 2.84–2.86 Å", "magnetism": ["bulk MnSb is ferromagnetic, with 3.8 µB on Mn and 3.7 µB for each formula unit, which came lowest from 6 collinear starts in VASP's r²SCAN before it was relaxed, by 80 meV for each magnetic atom; longer and non-collinear orders weren't tried, and the real crystal's may differ", "in our DFT code's spheres, which differ from VASP's, its magnetic atoms nearest the interface have 3.5 to 3.9 µB on Mn, against 4.0 µB on Mn at the bare face; inside the slab they have 3.8 µB on Mn", "with spins started as in the bulk, the joined cell has 89.7 µB, and its parts 89.4"], "moments_of_the_structures_atoms_bohr_magnetons": [0.0, 0.0, 0.0, 0.0, 0.0, 0.0, 0.0, -0.0, 0.0, -0.0, 0.0, 0.0, 0.0, 0.0, 0.0, 0.0, 0.0, 0.0, 0.0, 0.0, 0.0, -0.0, 0.0, 0.0, -0.0, 0.0, 0.0, -0.0, -0.0, 0.0, 0.0, 0.0, 0.0, 0.0, 0.0, -0.0, 0.0, 0.0, -0.0, 0.0, 0.0, -0.0, -0.0, 0.0, 0.0, 0.0, 0.0, 0.0, 0.0, -0.0, 0.0, 0.0, -0.0, 0.0, 0.0, -0.0, -0.0, 0.0, 0.0, 0.0, 0.0, 0.0, 0.0, -0.0, 0.0, 0.0, -0.0, 0.0, 0.0, 0.0, -0.0, 0.0, 0.0, 0.0, 0.01, 0.01, 0.02, 0.0, 0.01, 0.01, -0.01, 0.0, 0.01, -0.01, -0.21, 4.0, 3.99, -0.16, -0.17, 3.8, 3.79, -0.16, -0.16, 3.81, 3.77, -0.17, -0.16, 3.86, 3.88, -0.23, -0.22, 4.0, 4.0, -0.16, -0.17, 3.8, 3.8, -0.17, -0.16, 3.81, 3.8, -0.16, -0.13, 3.94, 3.67, -0.07, -0.21, 4.0, 4.0, -0.16, -0.16, 3.8, 3.8, -0.17, -0.16, 3.75, 3.81, -0.16, -0.16, 3.54, 3.81, -0.13], "structure": {"cell_A": [[7.058, 0.0, 0.0], [0.0, 9.982, 0.0], [0.0, 0.0, 50.4]], "symbols": "S Al S Zn Zn Al Al S S S S S S Al Al S S Zn Zn Al Al S S S S S S Al Al S S Zn Zn Al Al S S S S S S Al Al S S Zn Zn Al Al S S S S S S Al Al S S Zn Zn Al Al S S S S S S Al Al S S Zn Zn Al Al S S S S S Al S Sb Mn Mn Sb Sb Mn Mn Sb Sb Mn Mn Sb Sb Mn Mn Sb Sb Mn Mn Sb Sb Mn Mn Sb Sb Mn Mn Sb Sb Mn Mn Sb Sb Mn Mn Sb Sb Mn Mn Sb Sb Mn Mn Sb Sb Mn Mn Sb", "substrate_atoms": 84, "positions_from_the_learned_potential_A": [[7.06, 0.9, 7.31], [7.05, 8.89, 8.1], [7.05, 6.54, 7.79], [7.06, 2.34, 9.12], [3.53, 9.71, 9.95], [5.54, 6.06, 9.59], [1.51, 6.06, 9.59], [1.7, 8.53, 9.58], [1.84, 3.85, 9.3], [5.36, 8.53, 9.58], [5.21, 3.85, 9.3], [7.06, 6.34, 11.3], [3.53, 6.12, 10.93], [3.53, 3.75, 10.92], [7.06, 8.76, 11.34], [7.06, 1.15, 11.3], [3.53, 1.41, 11.34], [3.53, 7.4, 12.92], [7.06, 4.83, 13.1], [1.75, 1.3, 12.97], [5.31, 1.3, 12.97], [5.12, 3.66, 12.93], [5.38, 8.84, 13.01], [1.93, 3.66, 12.93], [1.67, 8.83, 13.01], [3.53, 1.34, 14.6], [7.06, 1.16, 14.6], [0.0, 8.73, 14.73], [3.53, 3.74, 14.73], [3.53, 6.15, 14.86], [7.06, 6.33, 14.86], [7.06, 2.5, 16.5], [3.53, 0.0, 16.5], [5.29, 6.24, 16.5], [1.76, 6.24, 16.5], [1.63, 8.64, 16.5], [1.89, 3.84, 16.5], [5.42, 8.64, 16.5], [5.16, 3.84, 16.5], [0.0, 6.33, 18.13], [3.53, 6.15, 18.13], [3.53, 3.74, 18.26], [0.0, 8.73, 18.26], [7.06, 1.16, 18.39], [3.53, 1.34, 18.39], [3.53, 7.49, 20.03], [0.0, 4.99, 20.03], [1.76, 1.25, 20.03], [5.29, 1.25, 20.03], [5.16, 3.65, 20.03], [5.42, 8.83, 20.03], [1.89, 3.65, 20.03], [1.63, 8.83, 20.03], [3.53, 1.34, 21.66], [0.0, 1.16, 21.66], [0.0, 8.73, 21.79], [3.53, 3.74, 21.79], [3.53, 6.15, 21.92], [0.0, 6.33, 21.92], [0.01, 2.5, 23.53], [3.51, 9.91, 23.47], [5.3, 6.26, 23.55], [1.76, 6.25, 23.55], [1.59, 8.64, 23.59], [1.9, 3.83, 23.51], [5.43, 8.64, 23.6], [5.19, 3.84, 23.51], [7.05, 6.3, 25.28], [3.54, 6.16, 25.17], [3.58, 3.72, 25.21], [7.02, 8.67, 25.44], [6.98, 1.13, 25.47], [3.53, 1.28, 25.44], [3.59, 7.93, 26.57], [7.03, 5.05, 27.28], [1.7, 1.23, 26.89], [5.24, 1.17, 27.06], [5.19, 3.57, 26.92], [5.49, 8.83, 27.28], [1.87, 3.66, 26.79], [1.64, 8.89, 27.1], [1.71, 1.82, 29.23], [3.4, 3.42, 28.5], [3.97, 5.39, 29.3], [6.17, 8.33, 43.09], [6.17, 0.85, 41.89], [1.47, 9.16, 41.89], [3.82, 0.01, 40.7], [0.29, 0.01, 39.5], [0.29, 2.51, 38.3], [2.64, 0.85, 38.3], [2.64, 8.33, 37.1], [6.17, 8.33, 35.9], [6.17, 0.85, 34.7], [1.47, 9.16, 34.7], [3.82, 0.01, 33.5], [0.29, 0.01, 32.31], [5.0, 9.16, 31.11], [0.29, 7.5, 31.11], [2.64, 8.33, 29.91], [1.47, 1.68, 43.09], [1.47, 4.17, 41.89], [3.82, 2.51, 41.89], [6.17, 3.34, 40.7], [2.64, 3.34, 39.5], [2.64, 5.84, 38.3], [5.0, 4.17, 38.3], [5.0, 1.68, 37.1], [1.47, 1.68, 35.9], [1.47, 4.17, 34.7], [3.82, 2.51, 34.7], [6.17, 3.34, 33.5], [2.64, 3.34, 32.31], [0.29, 2.51, 31.11], [2.64, 0.85, 31.11], [5.0, 1.68, 29.91], [3.82, 5.0, 43.09], [3.82, 7.5, 41.89], [6.17, 5.84, 41.89], [1.47, 6.67, 40.7], [5.0, 6.67, 39.5], [5.0, 9.16, 38.3], [0.29, 7.5, 38.3], [0.29, 5.0, 37.1], [3.82, 5.0, 35.9], [3.82, 7.5, 34.7], [6.17, 5.84, 34.7], [1.47, 6.67, 33.5], [5.0, 6.67, 32.31], [2.64, 5.84, 31.11], [5.0, 4.17, 31.11], [0.29, 5.0, 29.91]], "relaxed_positions_A": [[7.06, 0.9, 7.31], [7.05, 8.89, 8.1], [7.05, 6.54, 7.79], [7.06, 2.34, 9.12], [3.53, 9.71, 9.95], [5.54, 6.06, 9.59], [1.51, 6.06, 9.59], [1.7, 8.53, 9.58], [1.84, 3.85, 9.3], [5.36, 8.53, 9.58], [5.21, 3.85, 9.3], [7.06, 6.34, 11.3], [3.53, 6.12, 10.93], [3.53, 3.75, 10.92], [7.06, 8.76, 11.34], [7.06, 1.15, 11.3], [3.53, 1.41, 11.34], [3.53, 7.4, 12.92], [7.06, 4.83, 13.1], [1.75, 1.3, 12.97], [5.31, 1.3, 12.97], [5.12, 3.66, 12.93], [5.38, 8.84, 13.01], [1.93, 3.66, 12.93], [1.67, 8.83, 13.01], [3.53, 1.34, 14.6], [7.06, 1.16, 14.6], [0.0, 8.73, 14.73], [3.53, 3.74, 14.73], [3.53, 6.15, 14.86], [7.06, 6.33, 14.86], [7.06, 2.5, 16.5], [3.53, 0.0, 16.5], [5.29, 6.24, 16.5], [1.76, 6.24, 16.5], [1.63, 8.64, 16.5], [1.89, 3.84, 16.5], [5.42, 8.64, 16.5], [5.16, 3.84, 16.5], [0.0, 6.33, 18.13], [3.53, 6.15, 18.13], [3.53, 3.74, 18.26], [0.0, 8.73, 18.26], [7.06, 1.16, 18.39], [3.53, 1.34, 18.39], [3.53, 7.49, 20.03], [0.0, 4.99, 20.03], [1.76, 1.25, 20.03], [5.29, 1.25, 20.03], [5.16, 3.65, 20.03], [5.42, 8.83, 20.03], [1.89, 3.65, 20.03], [1.63, 8.83, 20.03], [3.53, 1.34, 21.66], [0.0, 1.16, 21.66], [0.0, 8.73, 21.79], [3.53, 3.74, 21.79], [3.53, 6.15, 21.92], [0.0, 6.33, 21.92], [0.01, 2.51, 23.55], [3.51, 9.91, 23.52], [5.3, 6.26, 23.56], [1.76, 6.24, 23.57], [1.59, 8.64, 23.58], [1.9, 3.83, 23.51], [5.44, 8.64, 23.58], [5.18, 3.84, 23.52], [7.04, 6.29, 25.26], [3.53, 6.17, 25.18], [3.56, 3.75, 25.25], [7.02, 8.66, 25.46], [7.0, 1.12, 25.46], [3.54, 1.28, 25.46], [3.53, 7.9, 26.68], [7.04, 5.05, 27.32], [1.72, 1.2, 26.9], [5.28, 1.16, 27.07], [5.15, 3.59, 26.98], [5.47, 8.81, 27.25], [1.84, 3.66, 26.8], [1.58, 8.86, 27.14], [1.79, 1.79, 29.17], [3.35, 3.45, 28.56], [3.74, 5.5, 29.31], [6.17, 8.51, 43.21], [6.17, 1.02, 42.01], [1.46, 9.34, 42.01], [3.82, 0.19, 40.81], [0.29, 0.19, 39.61], [0.29, 2.68, 38.42], [2.64, 1.02, 38.42], [2.64, 8.51, 37.22], [6.17, 8.51, 36.02], [6.17, 1.04, 34.81], [1.44, 9.34, 34.84], [3.79, 0.2, 33.69], [0.32, 0.24, 32.42], [4.98, 9.36, 31.36], [0.3, 7.69, 31.35], [2.66, 8.5, 30.25], [1.46, 1.85, 43.21], [1.46, 4.35, 42.01], [3.82, 2.68, 42.01], [6.17, 3.52, 40.81], [2.64, 3.52, 39.61], [2.64, 6.01, 38.42], [4.99, 4.35, 38.42], [4.99, 1.85, 37.22], [1.46, 1.85, 36.02], [1.45, 4.32, 34.82], [3.83, 2.7, 34.84], [6.16, 3.53, 33.53], [2.66, 3.5, 32.46], [0.38, 2.79, 31.03], [2.73, 1.0, 31.25], [5.19, 1.67, 29.86], [3.82, 5.18, 43.21], [3.82, 7.67, 42.01], [6.17, 6.01, 42.01], [1.46, 6.84, 40.81], [4.99, 6.84, 39.61], [4.99, 9.34, 38.42], [0.29, 7.67, 38.42], [0.29, 5.18, 37.22], [3.82, 5.18, 36.02], [3.82, 7.69, 34.87], [6.17, 6.0, 34.83], [1.49, 6.83, 33.68], [4.96, 6.86, 32.47], [2.57, 5.99, 31.28], [4.96, 4.36, 31.07], [0.18, 5.38, 29.93]], "largest_force_eV_per_A": 0.073}, "notes_on_the_results": {"warnings": ["ZnAl₂S₄'s bare levels, and so the dipole, are those of its partly filled plane, and may be far from a real surface's. So may the line-up, where the crystals hardly bond.", "The joined cell has rearranged, moving an atom of S in ZnAl₂S₄ by 1.9 Å, and another search could end elsewhere.", "The crystals have begun to react or mix, and the values include that. These atoms have lost at least half of their shortest bonds to their own crystal, and are bonded to the other: 1 S of ZnAl₂S₄ (from Zn to Mn).", "Alone, the slab of ZnAl₂S₄ has rearranged, moving an atom of Zn by 1.4 Å. Its bare levels are that slab's, and the work is measured against it."]}, "run_times": ["structure search with the learned potential PET-MAD and D3 (132 atoms): 304 s on 16 vCPUs (Intel Xeon).", "r²SCAN+rVV10 potentials and edges of a bulk crystal in our DFT code (14 atoms): 11 s on 16 vCPUs (Intel Xeon).", "HSE06 band edges of a bulk crystal in our DFT code (14 atoms): 12 s on 16 vCPUs (AMD EPYC).", "r²SCAN+rVV10 relaxation of a slab in our DFT code, 3 runs (48 to 132 atoms): 45 to 1,446 s each on 16 vCPUs (AMD EPYC, Intel Xeon).", "r²SCAN+rVV10 single point of a slab in our DFT code (132 atoms): 352 s on 60 vCPUs (Intel Xeon).", "r²SCAN+rVV10 single point of a slab in our DFT code, 2 runs (48 to 84 atoms): 88 to 170 s each on 16 vCPUs (AMD EPYC)."]}